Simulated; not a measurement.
{"material": "amorphous Y₄₅Si₃₇Mg₁₈ oxide", "family": "silicate, aluminate and oxynitride glasses", "design": {"Al": 0, "Mg": 18, "Sr": 0, "La": 0, "Y": 45, "Sc": 0, "Ta": 0, "Ti": 0, "nitrogen": 0}, "nominal_atomic_percent": {"Y": 17.34, "Si": 14.26, "Mg": 6.94, "O": 61.46}, "method": "One small cell of this glass, which a learned potential quenched from the melt. r²SCAN in the DFT code relaxed the atoms without spin, in a cell whose volume the potential had set, and HSE06 was run on the result. A gap lies between a cell's highest filled and lowest empty levels at Γ, so tail and defect states count. The formation energy is from the elements' crystals and O₂ and N₂ molecules, with no correction. The quench is many orders of magnitude faster than any real melt's, and the glass has no hydrogen or pores, so a deposited film may be denser or lighter. This composition may crystallise or unmix when it is really melted.", "check_against_measurements": "None of these values has been checked against measurements.", "atoms_in_the_cell": {"Mg": 5, "O": 50, "Si": 12, "Y": 14}, "shows_crystalline_order": false, "formation_energy_ev_per_atom": -3.353, "r2scan_gap_ev": 4.779, "hse06_gap_ev": 5.847, "relaxation": {"converged": true, "steps": 5, "energy_change_ev": -0.083, "largest_force_left_ev_per_angstrom": 0.055}, "structure_from_the_learned_potential": {"cubic_cell_side_angstrom": 10.21, "positions_angstrom": {"Mg": [[1.973, 7.725, 1.45], [0.311, 1.035, 8.688], [9.049, 7.156, 6.272], [4.752, 1.493, 1.578], [9.004, 2.609, 1.879]], "O": [[9.859, 4.702, 4.143], [4.284, 2.889, 5.115], [1.818, 2.116, 4.975], [8.02, 8.496, 7.234], [3.819, 5.944, 4.922], [0.943, 9.545, 1.83], [5.566, 5.322, 0.65], [7.514, 9.913, 9.24], [0.688, 2.057, 2.256], [8.596, 5.772, 7.496], [6.442, 0.269, 4.829], [4.286, 0.189, 0.219], [3.758, 6.844, 7.365], [1.014, 4.224, 6.635], [5.446, 3.34, 2.364], [7.024, 4.217, 8.588], [2.608, 9.656, 5.25], [1.853, 0.897, 7.346], [8.326, 7.349, 4.511], [6.176, 0.346, 2.268], [9.127, 1.916, 7.611], [1.764, 1.392, 10.198], [5.174, 2.689, 10.168], [7.687, 3.773, 6.009], [6.389, 5.426, 3.877], [6.178, 7.697, 2.763], [3.552, 1.316, 3.11], [2.756, 5.661, 1.039], [0.096, 0.37, 5.309], [1.49, 6.194, 8.412], [8.468, 7.613, 9.86], [5.329, 7.959, 9.924], [2.785, 3.912, 8.784], [9.978, 4.574, 1.514], [2.749, 8.152, 9.819], [0.724, 7.454, 5.752], [3.408, 7.849, 2.755], [10.203, 9.219, 8.55], [7.987, 2.014, 3.572], [8.31, 6.226, 2.262], [8.401, 9.618, 2.954], [4.052, 9.516, 8.054], [0.246, 4.054, 9.287], [5.224, 8.103, 5.585], [0.667, 6.773, 2.886], [5.76, 1.448, 7.686], [7.596, 3.463, 0.737], [2.642, 3.965, 3.261], [5.955, 5.684, 6.64], [9.455, 1.09, 0.417]], "Si": [[9.754, 5.577, 2.768], [0.713, 0.821, 1.172], [7.316, 0.494, 3.463], [3.112, 2.589, 4.044], [4.132, 9.024, 9.631], [7.292, 4.876, 7.139], [4.727, 6.637, 6.088], [8.641, 8.798, 8.716], [1.657, 0.656, 5.738], [7.269, 6.719, 3.482], [5.983, 3.775, 0.885], [1.347, 4.589, 8.201]], "Y": [[7.45, 2.01, 8.936], [6.126, 9.671, 6.941], [1.616, 5.583, 4.954], [8.67, 5.324, 9.815], [0.023, 8.835, 3.881], [1.923, 8.244, 7.575], [3.781, 1.658, 8.61], [4.367, 9.366, 3.837], [3.874, 5.991, 9.417], [6.23, 3.317, 4.454], [9.679, 2.723, 5.686], [7.008, 8.783, 1.001], [1.722, 3.691, 0.982], [4.356, 5.891, 2.672]]}}, "structure_relaxed_by_dft": {"cubic_cell_side_angstrom": 10.21, "positions_angstrom": {"Mg": [[1.973, 7.729, 1.431], [0.33, 1.035, 8.679], [9.051, 7.153, 6.283], [4.748, 1.474, 1.586], [9.01, 2.609, 1.875]], "O": [[9.858, 4.724, 4.143], [4.279, 2.898, 5.088], [1.817, 2.12, 4.963], [8.049, 8.498, 7.247], [3.817, 5.942, 4.905], [0.941, 9.558, 1.813], [5.543, 5.303, 0.658], [7.534, 9.912, 9.243], [0.685, 2.063, 2.239], [8.572, 5.777, 7.509], [6.454, 0.275, 4.817], [4.298, 0.173, 0.213], [3.716, 6.822, 7.339], [0.992, 4.216, 6.662], [5.436, 3.323, 2.371], [7.025, 4.205, 8.6], [2.601, 9.659, 5.243], [1.861, 0.902, 7.329], [8.324, 7.385, 4.532], [6.2, 0.346, 2.249], [9.135, 1.908, 7.613], [1.768, 1.401, 10.197], [5.161, 2.674, 10.179], [7.679, 3.763, 6.034], [6.402, 5.443, 3.886], [6.176, 7.704, 2.77], [3.548, 1.295, 3.107], [2.749, 5.69, 1.039], [0.101, 0.361, 5.323], [1.449, 6.201, 8.421], [8.49, 7.612, 9.855], [5.335, 7.956, 9.919], [2.747, 3.934, 8.821], [9.973, 4.582, 1.517], [2.771, 8.144, 9.804], [0.733, 7.442, 5.769], [3.426, 7.877, 2.717], [0.011, 9.23, 8.55], [7.984, 2.014, 3.564], [8.318, 6.25, 2.273], [8.427, 9.639, 2.942], [4.068, 9.513, 8.047], [0.21, 4.048, 9.283], [5.227, 8.086, 5.588], [0.673, 6.777, 2.891], [5.779, 1.431, 7.705], [7.575, 3.451, 0.751], [2.657, 3.953, 3.221], [5.943, 5.675, 6.646], [9.459, 1.126, 0.392]], "Si": [[9.762, 5.589, 2.771], [0.705, 0.835, 1.159], [7.326, 0.492, 3.456], [3.111, 2.581, 4.024], [4.146, 9.014, 9.613], [7.282, 4.871, 7.153], [4.709, 6.627, 6.083], [8.662, 8.807, 8.722], [1.659, 0.663, 5.725], [7.272, 6.742, 3.497], [5.962, 3.764, 0.895], [1.319, 4.6, 8.222]], "Y": [[7.465, 1.991, 8.974], [6.175, 9.657, 6.932], [1.61, 5.567, 4.986], [8.654, 5.318, 9.811], [0.029, 8.836, 3.875], [1.916, 8.26, 7.578], [3.794, 1.633, 8.61], [4.373, 9.364, 3.845], [3.853, 5.989, 9.42], [6.232, 3.319, 4.454], [9.654, 2.711, 5.711], [7.01, 8.769, 0.991], [1.72, 3.693, 0.97], [4.35, 5.895, 2.67]]}}, "run_times": ["a learned potential's quench at 7 K/ps in LAMMPS, 4 melts to a run, 4 runs (397 to 402 atoms): 3,926 to 4,153 s each on 4 vCPUs (AMD EPYC).", "a learned potential's quench of 6 small cells in LAMMPS (80 atoms): 222 s on 4 vCPUs (Intel Xeon).", "r²SCAN relaxation, 6 runs (80 to 81 atoms): 33 to 63 s each on 16 vCPUs (AMD EPYC, Intel Xeon).", "r²SCAN single point, 6 runs (80 to 81 atoms): 6 to 14 s each on 16 vCPUs (AMD EPYC, Intel Xeon).", "HSE06 single point, 6 runs (80 to 81 atoms): 14 to 32 s each on 16 vCPUs (AMD EPYC, Intel Xeon)."]}